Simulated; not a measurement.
{"series": "The coherent twin boundary on (1 1 2) in bcc Ta, by biaxial strain", "what_changes": "the biaxial strain", "about": "These values are gathered from the members' own records, and the series may have further members that aren't given here. A pair of members is compared in the methods that have both. The methods disagree on it if two put it in opposite orders, each by more than any stated margin, and it's otherwise too close to tell if one is within that margin. Signs are counted likewise. A percentage is null where the mean size is within the margin. Agreement between methods doesn't show that they're right.", "quantities": [{"quantity": "the fault's energy, in mJ/m²", "methods_and_checks": [{"for": ["−2% of biaxial strain", "+2% of biaxial strain"], "about": "r²SCAN relaxed a member in the DFT code, with plane waves and PAW, and any other functional is a single point on that structure, scaled to its own volume but for HSE06 and TASK. The strain lies in the fault's plane, and the crystal is free along the normal. Boundaries of this sort haven't been checked against measurements. The effect of strain or of carriers hasn't been checked against measurements."}, {"for": ["none"], "about": "r²SCAN relaxed a member in the DFT code, with plane waves and PAW, and any other functional is a single point on that structure, scaled to its own volume but for HSE06 and TASK. Boundaries of this sort haven't been checked against measurements."}], "members": [{"member": "−2% of biaxial strain", "r2SCAN": 253.0, "PBEsol": 272.0, "RPBE": 237.0, "LDA": 285.0}, {"member": "none", "r2SCAN": 255.0, "PBEsol": 271.0, "RPBE": 239.0, "LDA": 280.0}, {"member": "+2% of biaxial strain", "r2SCAN": 248.0, "PBEsol": 258.0, "RPBE": 234.0, "LDA": 263.0}], "agreement": {"margin": 2.0, "all methods": {"on_each_member's_sign": {"agree": 3, "disagree": 0}, "on_each_pair's_order": {"agree": 2, "disagree": 0, "too_close_to_tell": 1}}, "PBEsol against r2SCAN": {"on_each_member's_sign": {"agree": 3, "disagree": 0}, "on_each_pair's_order": {"agree": 2, "disagree": 0, "too_close_to_tell": 1}, "mean_difference": 15.0, "mean_absolute_difference_as_percent_of_the_mean_size": 6.0, "mean_absolute_difference_in_changes_between_members_as_percent_of_their_mean_size": 128.6}, "RPBE against r2SCAN": {"on_each_member's_sign": {"agree": 3, "disagree": 0}, "on_each_pair's_order": {"agree": 2, "disagree": 0, "too_close_to_tell": 1}, "mean_difference": -15.3, "mean_absolute_difference_as_percent_of_the_mean_size": 6.1, "mean_absolute_difference_in_changes_between_members_as_percent_of_their_mean_size": 28.6}, "LDA against r2SCAN": {"on_each_member's_sign": {"agree": 3, "disagree": 0}, "on_each_pair's_order": {"agree": 2, "disagree": 0, "too_close_to_tell": 1}, "mean_difference": 24.0, "mean_absolute_difference_as_percent_of_the_mean_size": 9.5, "mean_absolute_difference_in_changes_between_members_as_percent_of_their_mean_size": 242.9}}}]}